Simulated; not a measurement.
{"formula": "TlBa7(BO3)6", "space_group": "R-3", "property": "band gap", "method": {"name": "HSE06, without phonons or spin–orbit coupling", "program": "dft", "known_error": "In our tests HSE06 and r²SCAN disagreed on which magnets are half-metals, as on Co₂MnSi and Co₂FeSi, and we have no test of one spin's gap against measurement."}, "notes": ["HSE06 exaggerates a metal's splitting of the spins, and can make a half-metal of one that really has no such gap, or no moments.", "The calculation keeps the crystal's symmetry, so it could miss a gap that needs orbitals or charges to order, or atoms to pair.", "The remaining notes are on the crystal's structure and ground state.", "Without a U, r²SCAN can turn an insulating oxide or halide with moments into a metal.", "r²SCAN can give a metal moments that are too large, or that the real one lacks, and can choose the wrong order."], "caution": "The crystal's structure or ground state is in some doubt; see the notes after the results.", "values": {"band_gap_eV": 0.0, "gap_of_one_spin_eV": 4.13}, "structure": {"cell": {"a": 13.148, "c": 9.734}, "sites": [["Tl", "3a", 0, 0, 0], ["Ba", "3b", 0, 0, 0.5], ["Ba", "18f", 0.0405, 0.4664, 0.8038], ["B", "18f", 0.0576, 0.1976, 0.7487], ["O", "18f", 0.0033, 0.2535, 0.6924], ["O", "18f", 0.0393, 0.1682, 0.8882], ["O", "18f", 0.0429, 0.8682, 0.6732]], "relaxed_in": "r²SCAN", "starting_structure": "a guess, made by putting other elements into another crystal's structure, and relaxing or resizing it with learned potentials"}, "ground_state": {"method": "r²SCAN", "program": "dft", "energy_above_hull_meV_per_atom": 7, "band_gap_eV": 0.0, "band_gap_with_spin_orbit_eV": 0.0, "magnetic_order": "ferromagnetic", "kind_of_order_is_decided_in_this_method": false}, "notes_on_the_results": {"notes": ["It is a half-metal in HSE06: the majority spin has a gap of 4.13 eV, with the Fermi level about 0.5 eV above the gap's lower edge.", "In r²SCAN it is a half-metal too.", "The remaining notes are on the crystal's structure and ground state.", "The magnetic order is undecided, since the lowest states are too close to rank with confidence.", "The ground state's Fermi level lies less than 0.1 eV below a gap of about 2.8 eV, with 1 hole between them for every 32 atoms. A functional without exact exchange, or a high symmetry, can spread out a carrier that the real crystal traps."]}, "run_times": {"this_property": ["HSE06 single point with band energies (32 atoms, 28 k-points, bands at 6 k-points, spin-polarised): 3.2 min on 16 vCPUs (Intel Xeon)."]}}